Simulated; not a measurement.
{"formula": "Ti4RhBi2", "space_group": "I4/mcm", "property": "altermagnetism and spin splitting", "method": {"name": "r²SCAN", "program": "dft", "known_error": "Its classing of a given order agreed with a second analysis for all 137 antiferromagnets in our tests, so it is as sure as the calculated order and structure."}, "notes": ["The values leave out spin–orbit coupling.", "The remaining notes are on the crystal's structure and ground state.", "r²SCAN can give a metal moments that are too large, or that the real one lacks, and can choose the wrong order."], "caution": "Some of these results are doubtful; see the notes after them.", "values": {"is_altermagnet": false, "largest_spin_moment_within_a_sphere_μB": 0.55, "best_other_order_less_best_altermagnet_meV_per_magnetic_atom": -2.1}, "structure": {"cell": {"a": 10.615, "c": 5.049}, "sites": [["Ti", "16k", 0.0854, 0.2001, 0], ["Rh", "4a", 0, 0, 0.25], ["Bi", "8h", 0.1405, 0.6405, 0]], "relaxed_in": "r²SCAN", "starting_structure": "a guess, made by putting other elements into another crystal's structure, and relaxing or resizing it with learned potentials"}, "ground_state": {"method": "r²SCAN", "program": "dft", "energy_above_hull_meV_per_atom": 22, "magnetic_order": "antiferromagnetic"}, "notes_on_the_results": {"notes": ["In the calculated order, spins are parallel out to 3.06 Å, and opposed in all of the Ti–Ti pairs at 3.11 Å and in all at 3.22 Å. The real crystal's pattern can be another.", "It isn't an altermagnet, since a translation takes one spin's atoms to the other's, which makes the two spins' bands the same at every k-point. Of the orders that were searched, the best altermagnet lies within 4 meV per Ti of it, which is too close to rank."]}}